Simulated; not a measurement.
{"formula": "Li2ZnN2H2", "space_group": "Pbcn", "property": "effective masses", "method": {"name": "r²SCAN without spin–orbit coupling or phonons, as the bare bands' conductivity masses, averaged over each edge's carriers at 300 K", "program": "The DFT code and BoltzTraP2 26.3.1", "known_error": "In our tests against HSE06 with spin–orbit coupling, r²SCAN's mean masses were 8% off for the electrons of 12 semiconductors and 13% off for the holes of nine, which were mostly too light."}, "notes": ["A carrier's mass is the harmonic mean over directions.", "The distance to the next band is the least at one k-point, among the states within 0.1 eV of the edge.", "The remaining notes are on the crystal's structure and ground state.", "The gap in r²SCAN is typically 20 to 30% too narrow, by our tests."], "values": {"electron_mass_mₑ": 0.34, "electron_masses_by_direction_mₑ": {"along c": 0.3, "along a": 0.33, "along b": 0.41}, "electron_density_of_states_mass_mₑ": 0.33, "effective_density_of_conduction_states_at_300_K_per_cm3": 4.8e+18, "conduction_bottom_at": "Γ", "distance_to_the_next_conduction_band_eV": 1.46, "hole_mass_mₑ": 0.95, "hole_masses_by_direction_mₑ": {"along c": 0.51, "along a": 1.5, "along b": 1.8}, "hole_density_of_states_mass_mₑ": 1.0, "effective_density_of_valence_states_at_300_K_per_cm3": 2.6e+19, "valence_top_at": "Γ", "distance_to_the_next_valence_band_eV": 0.23}, "structure": {"cell": {"a": 4.942, "b": 9.539, "c": 5.039}, "sites": [["Li", "4c", 0, 0.0058, 0.25], ["Li", "4c", 0, 0.25, 0.25], ["Zn", "4c", 0, 0.7366, 0.25], ["N", "8d", 0.2314, 0.1377, 0.0049], ["H", "8d", 0.1546, 0.4413, 0.4247]], "relaxed_in": "r²SCAN", "starting_structure": "a guess, made by putting other elements into another crystal's structure, and relaxing or resizing it with learned potentials"}, "ground_state": {"method": "r²SCAN", "program": "dft", "energy_above_hull_meV_per_atom": 0, "magnetic_order": "none"}, "run_times": {"this_property": ["r²SCAN single point with band energies, 6 runs (28 atoms, 48 k-points): from 3 s (bands at 67 k-points) to 13 s (bands at 320 k-points) on 16 vCPUs, summing to 44 s.", "BoltzTraP2, band interpolation and Boltzmann transport (28 atoms, 4 bands, 367 irreducible k-points): 11 s on 4 vCPUs (Intel Xeon).", "Together these used 12 vCPU-minutes."]}}